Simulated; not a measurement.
{"material": "amorphous Si₁₅As₁₄Te₇₁", "family": "chalcogenide glasses", "design": {"Ge": 0, "As": 14, "Sb": 0, "Si": 15, "Ga": 0, "chalcogens": {"Te": 100}}, "nominal_atomic_percent": {"Si": 15, "As": 14, "Te": 71.0}, "method": "One small cell of this glass, which a learned potential quenched from the melt. r²SCAN-D3 in the DFT code relaxed the atoms without spin, in a cell whose volume the potential had set, and HSE06 was run on the result. A gap lies between a cell's highest filled and lowest empty levels at Γ. The gap without tail states leaves about four orbitals per hundred atoms out of each band. The formation energy is from the elements' crystals, with no correction. The quench is many orders of magnitude faster than any real melt's, and the glass has no hydrogen or pores, so a deposited film may be denser or lighter. This composition may crystallise or unmix when it is really melted. In tests r²SCAN-D3 lowered the potential's resting cells by 20 to 75 meV/atom, so the potential's structures are approximate.", "check_against_measurements": "None of these values has been checked against measurements.", "atoms_in_the_cell": {"As": 12, "Si": 12, "Te": 58}, "shows_crystalline_order": false, "formation_energy_ev_per_atom": 0.056, "r2scan_gap_ev": 0.734, "r2scan_gap_without_tail_states_ev": 1.159, "hse06_gap_ev": 1.049, "hse06_gap_without_tail_states_ev": 1.533, "relaxation": {"converged": true, "steps": 17, "energy_change_ev": -2.765, "largest_force_left_ev_per_angstrom": 0.053}, "structure_from_the_learned_potential": {"cubic_cell_side_angstrom": 14.205, "positions_angstrom": {"As": [[7.662, 12.257, 12.546], [12.211, 2.132, 3.083], [12.382, 13.345, 4.82], [5.909, 9.531, 3.541], [7.482, 3.783, 9.903], [12.379, 1.928, 12.415], [11.285, 8.712, 5.236], [3.496, 4.606, 6.14], [2.361, 10.188, 11.82], [6.385, 12.268, 7.711], [7.38, 8.956, 5.435], [3.733, 9.751, 7.023]], "Si": [[3.225, 12.876, 9.274], [4.522, 2.092, 8.904], [2.671, 10.137, 1.149], [2.689, 6.89, 13.221], [4.242, 3.09, 2.802], [12.968, 0.49, 1.497], [8.671, 10.947, 5.289], [11.249, 5.374, 1.859], [6.116, 9.936, 7.184], [10.015, 4.84, 12.594], [11.904, 10.232, 6.976], [6.091, 8.62, 14.173]], "Te": [[6.851, 0.543, 12.956], [13.472, 12.485, 2.555], [3.618, 8.571, 4.626], [10.019, 2.699, 11.269], [13.371, 4.03, 1.716], [1.276, 11.34, 9.694], [2.432, 4.558, 3.752], [0.872, 11.068, 13.828], [6.708, 8.396, 9.07], [1.019, 7.927, 11.648], [8.786, 4.502, 7.684], [9.377, 13.236, 10.736], [13.734, 11.899, 6.55], [13.126, 5.634, 5.471], [5.322, 11.836, 10.181], [2.262, 4.399, 13.403], [2.336, 7.627, 1.395], [8.366, 8.911, 13.032], [6.554, 3.484, 3.832], [11.797, 11.925, 11.082], [12.757, 8.638, 8.764], [11.008, 0.939, 7.996], [10.39, 10.464, 3.524], [12.268, 5.988, 12.536], [11.791, 7.531, 0.702], [3.969, 7.585, 8.538], [8.362, 6.236, 11.322], [9.028, 11.299, 0.379], [2.73, 0.94, 10.259], [0.777, 1.189, 0.094], [1.37, 4.696, 9.573], [13.983, 1.286, 4.847], [10.512, 5.358, 4.28], [3.529, 0.697, 3.295], [7.329, 12.995, 4.745], [13.68, 8.16, 4.362], [6.532, 7.416, 2.119], [5.031, 7.196, 12.361], [3.935, 1.956, 6.448], [4.797, 4.455, 9.71], [4.963, 10.893, 0.255], [6.799, 1.117, 9.329], [9.22, 4.347, 0.727], [3.051, 13.895, 0.762], [1.334, 6.564, 7.517], [9.72, 11.386, 7.556], [11.058, 0.318, 14.084], [5.859, 5.591, 5.494], [13.274, 0.305, 10.597], [3.89, 12.948, 6.795], [9.047, 2.107, 6.364], [7.047, 1.133, 1.428], [9.051, 13.713, 2.495], [4.654, 3.509, 0.327], [12.933, 2.83, 7.3], [2.348, 10.898, 3.532], [12.782, 4.493, 9.769], [10.896, 9.202, 10.748]]}}, "structure_relaxed_by_dft": {"cubic_cell_side_angstrom": 14.205, "positions_angstrom": {"As": [[7.696, 12.655, 11.566], [12.454, 2.065, 3.244], [12.625, 13.495, 4.891], [5.879, 9.58, 3.418], [7.754, 3.792, 9.966], [12.496, 2.007, 12.641], [11.101, 9.036, 5.195], [3.424, 4.507, 6.372], [2.169, 10.15, 11.906], [6.268, 11.884, 7.984], [7.414, 9.126, 5.289], [3.63, 9.371, 6.962]], "Si": [[3.296, 12.7, 9.555], [4.756, 1.943, 9.005], [2.441, 10.047, 1.205], [2.541, 6.906, 13.141], [4.076, 3.184, 2.788], [13.207, 0.477, 1.608], [8.551, 11.229, 5.144], [11.197, 5.324, 1.893], [6.019, 9.68, 7.122], [10.072, 4.688, 12.648], [11.757, 10.45, 6.974], [5.953, 8.703, 14.125]], "Te": [[7.108, 0.857, 12.073], [13.701, 12.431, 2.617], [3.682, 8.43, 4.464], [10.293, 2.551, 11.281], [13.369, 3.991, 1.74], [1.149, 11.395, 9.854], [2.223, 4.403, 4.02], [0.712, 11.116, 13.92], [6.832, 8.059, 8.813], [0.989, 7.871, 11.403], [8.986, 4.677, 7.829], [11.151, 13.058, 10.521], [13.736, 12.033, 6.727], [12.871, 5.757, 5.496], [5.21, 11.164, 10.338], [2.188, 4.414, 13.173], [2.161, 7.542, 1.337], [8.181, 9.279, 13.08], [6.396, 3.604, 3.756], [11.681, 10.889, 12.174], [12.476, 8.725, 8.692], [11.1, 0.948, 7.473], [10.385, 10.921, 3.467], [12.36, 5.829, 12.725], [11.774, 7.451, 0.71], [4.055, 7.214, 8.338], [8.329, 6.006, 11.404], [8.003, 11.938, 13.992], [3.153, 0.782, 10.612], [0.986, 1.446, 0.35], [1.183, 4.811, 9.26], [0.161, 1.32, 4.91], [10.357, 5.655, 4.203], [3.823, 0.678, 3.235], [7.175, 13.257, 4.589], [13.491, 8.296, 4.51], [6.58, 7.498, 2.057], [4.856, 7.384, 12.301], [3.823, 1.904, 6.612], [5.087, 4.208, 10.048], [4.711, 10.885, 0.363], [7.036, 0.926, 9.042], [9.245, 4.197, 0.769], [3.186, 14.021, 0.721], [1.071, 6.885, 7.424], [9.566, 11.64, 7.477], [11.238, 0.269, 0.044], [5.716, 5.535, 5.604], [13.478, 0.202, 11.027], [3.917, 12.803, 7.103], [9.158, 2.467, 6.242], [6.868, 0.618, 0.835], [8.939, 0.145, 2.636], [4.525, 3.942, 0.408], [13.309, 2.633, 7.537], [2.108, 10.766, 3.623], [12.725, 4.311, 9.848], [10.473, 9.082, 10.554]]}}, "run_times": ["a learned potential's quench at 0.5 K/ps in LAMMPS, 4 melts to a run, 4 runs (400 atoms): 4,627 to 6,967 s each on 4 vCPUs (AMD EPYC).", "a learned potential's quench of 6 small cells in LAMMPS (82 atoms): 184 s on 4 vCPUs (AMD EPYC).", "r²SCAN-D3 relaxation, 6 runs (77 to 82 atoms): 227 to 1,144 s each on 16 vCPUs (Intel Xeon).", "r²SCAN-D3 single point, 6 runs (77 to 82 atoms): 11 to 27 s each on 16 vCPUs (AMD EPYC, Intel Xeon).", "HSE06 single point, 6 runs (77 to 82 atoms): 33 to 98 s each on 16 vCPUs (Intel Xeon)."]}